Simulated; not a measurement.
{"material": "I-42d CdGeAs₂(110) on P4/mmm K₂PtCl₄(001)", "family": "junctions of semiconductors and insulators", "design": {"substrate": "K2PtCl4", "film": "CdGeAs2", "fit": 1}, "method": "One abrupt interface between two stoichiometric slabs in vacuum, at 0 K, with the film strained to the substrate. Each crystal was relaxed beforehand in r²SCAN+rVV10 in VASP. The learned potential PET-MAD ranked its faces and endings, and with D3 chose the arrangement, and but for a ferromagnet set the film's thinning and inner displacements and each slab's far face, which DFT holds as they are. r²SCAN+rVV10 in our DFT code (PAW, 480 eV, dipole correction) relaxed up to 6 Å on each side of the interface, and the same atoms of each slab alone, for up to three pairs of endings. The values are those of the pair with the highest work of separation less what its two cuts cost in the potential. Band edges are those of the unstrained bulk crystals in HSE06, plus any spin–orbit shift from r²SCAN in VASP, lined up by the atoms' potentials in each slab's middle, and followed to the interface along any field there.", "check_against_measurements": {"summary": "The valence offsets were compared with published measurements on 103 pairs, whatever face was measured, and the conduction offsets on 40, many of them derived from measured gaps. They were 0.91 and 0.93 eV off (root mean square). Half of the valence offsets were within 0.38 eV, but 19 missed by over 1 eV, and the worst by 3.9 eV. Sorted afterwards, those with a face that is said to be made neutral by a partly filled plane, or with a warning of a field, did no better than predicting no change, and those with a gap of over 6 eV were about 1.2 eV off. The work and the dipole are unchecked. About a fifth of the library was added after this comparison: most of its magnets, ordered alloys and semimetals, every crystal of over 24 atoms, and those with Pr, Nd or a noble gas.", "properties": {"valence offset": {"bar": "missed, with a mean error in a change of 0.92 eV, against a bar of 0.35 and 1.76 for predicting no change", "least_change_taken_as_resolved": "0.95 eV"}, "conduction offset": {"bar": "missed, with a mean error in a change of 0.70 eV, against a bar of 0.35 and 1.42 for predicting no change", "least_change_taken_as_resolved": "0.95 eV"}}}, "known_limit": "An outer plane is only partly filled on K₂PtCl₄(001) (which keeps K of a plane of K₂). Such a face's bare levels may be far from a real surface's, and so may the line-up where the crystals hardly bond. The comparison with measurements didn't count these among its partly filled polar planes. Our DFT code often warns that a k-mesh, which is shifted off Γ, lacks the crystal's symmetry. For 107 bulk crystals with that warning, the HSE06 gaps were within 0.1 eV of VASP's. Its effect on the slabs is untested.", "warnings": ["Nothing tests whether the two crystals would react, or whether this interface could be grown. Other faces, endings or oxygen contents can give very different values."], "caution": "Some of these results are doubtful; see the notes after them.", "substrate": {"formula": "K2PtCl4", "space_group": "P4/mmm", "lattice_lengths_A": [6.973, 6.973, 4.049], "face": "(001)", "cells_in_the_ending": 1, "outer_planes_before_relaxing": "K, PtCl₄ at 2.0 Å", "hse06_gap_eV": 3.07, "spin_orbit_coupling_included": true, "bare_ionisation_energy_eV": 4.29, "bare_electron_affinity_eV": 1.22}, "film": {"formula": "CdGeAs2", "space_group": "I-42d", "lattice_lengths_A": [5.96, 5.96, 11.266], "face": "(110)", "cells_in_the_ending": 1, "outer_planes_before_relaxing": "CdGeAs₂, CdGeAs₂ at 2.2 Å", "hse06_gap_eV": 0.45, "spin_orbit_coupling_included": true, "bare_ionisation_energy_eV": 5.13, "bare_electron_affinity_eV": 4.67}, "fit": "3 cells of CdGeAs₂(110) on 3 of K₂PtCl₄(001), with [1-11] along [100], in 145.9 Å² and 237 atoms; the film is strained by +4.6% and −2.1% in the plane and −1.0% along its normal", "values": {"valence_offset_eV": -0.1, "conduction_offset_eV": -2.71, "work_of_separation_J_per_m2": 0.15, "shortest_distance_across_A": 3.18, "interface_dipole_eV": 0.74, "alignment": "between types I and II, as the two valence edges are nearly level"}, "standard_errors": {"valence_offset_eV": 0.2, "conduction_offset_eV": 0.2}, "definitions": {"valence_offset_eV": "The film's valence edge less the substrate's.", "conduction_offset_eV": "The film's conduction edge less the substrate's.", "work_of_separation_J_per_m2": "The energy to part the interface into two relaxed slabs, with the film still strained.", "shortest_distance_across_A": "The shortest distance between an atom of the substrate and one of the film.", "interface_dipole_eV": "How far joining raises the film's levels against the substrate's, from where a common vacuum level puts them.", "standard_errors": "Rough allowances for tied endings, a field in a slab or charge in r²SCAN's bands. They aren't statistical, and leave out the method's own error."}, "search": ["the learned potential PET-MAD, with D3's dispersion, relaxed 32 placings, and has a work of separation of 0.21 J/m² for this one", "K₂PtCl₄ ends, before relaxing and in one cell of its face, in K, PtCl₄ at 2.0 Å", "CdGeAs₂ ends, before relaxing and in one cell of its face, in CdGeAs₂, CdGeAs₂ at 2.2 Å"], "other_endings": [], "bonding": "shortest distance across 3.18 Å (As–K, the film's atom first); contacts within 1.17 times their covalent radii and 0.7 Å of both atoms' shortest: As–K 2.7 per nm² at 3.18–3.41 Å, Ge–K 1.4 per nm² at 3.67–3.72 Å", "structure": {"cell_A": [[6.973, 0.0, 0.0], [0.0, 20.918, 0.0], [0.0, 0.0, 57.6]], "symbols": "K Pt Cl Cl Cl Cl K K Pt Cl Cl Cl Cl K K Pt Cl Cl Cl Cl K K Pt Cl Cl Cl Cl K K Pt Cl Cl Cl Cl K K Pt Cl Cl Cl Cl K K Pt Cl Cl Cl Cl K K Pt Cl Cl Cl Cl K K Pt Cl Cl Cl Cl K K Pt Cl Cl Cl Cl K K Pt Cl Cl Cl Cl K K Pt Cl Cl Cl Cl K K Pt Cl Cl Cl Cl K K Pt Cl Cl Cl Cl K K Pt Cl Cl Cl Cl K As Cd Ge As As Cd Ge As As Cd Ge As As Cd Ge As As Cd Ge As As Cd Ge As As Cd Ge As As Cd Ge As As Cd Ge As As Cd Ge As As Cd Ge As As Cd Ge As As Cd Ge As As Cd Ge As As Cd Ge As As Cd Ge As As Cd Ge As As Cd Ge As As Cd Ge As As Cd Ge As As Cd Ge As As Cd Ge As As Cd Ge As As Cd Ge As As Cd Ge As As Cd Ge As As Cd Ge As As Cd Ge As As Cd Ge As As Cd Ge As As Cd Ge As As Cd Ge As As Cd Ge As", "substrate_atoms": 105, "positions_from_the_learned_potential_A": [[0.01, 3.49, 7.04], [6.97, 20.92, 8.8], [5.33, 5.34, 8.77], [1.64, 1.63, 8.78], [1.64, 5.34, 8.78], [5.33, 1.63, 8.76], [6.97, 3.49, 10.85], [3.49, 0.0, 10.75], [0.0, 0.0, 12.83], [5.34, 5.34, 12.83], [1.64, 1.64, 12.83], [1.64, 5.34, 12.83], [5.34, 1.64, 12.83], [0.0, 3.49, 14.86], [3.49, 0.0, 14.86], [0.0, 0.0, 16.88], [5.34, 5.34, 16.88], [1.64, 1.64, 16.88], [1.64, 5.34, 16.88], [5.34, 1.64, 16.88], [0.0, 3.49, 18.9], [3.49, 0.0, 18.9], [0.0, 0.0, 20.93], [5.34, 5.34, 20.93], [1.64, 1.64, 20.93], [1.64, 5.34, 20.93], [5.34, 1.64, 20.93], [0.1, 3.46, 23.16], [3.46, 0.02, 23.0], [6.94, 20.87, 25.06], [5.63, 5.36, 25.11], [1.61, 1.57, 25.18], [1.93, 5.37, 25.08], [5.31, 1.59, 25.1], [3.48, 20.72, 26.83], [0.01, 10.46, 7.04], [6.97, 6.97, 8.8], [5.33, 12.31, 8.77], [1.64, 8.6, 8.78], [1.64, 12.31, 8.78], [5.33, 8.6, 8.76], [6.97, 10.46, 10.85], [3.49, 6.97, 10.75], [0.0, 6.97, 12.83], [5.34, 12.31, 12.83], [1.64, 8.61, 12.83], [1.64, 12.31, 12.83], [5.34, 8.61, 12.83], [0.0, 10.46, 14.86], [3.49, 6.97, 14.86], [0.0, 6.97, 16.88], [5.34, 12.31, 16.88], [1.64, 8.61, 16.88], [1.64, 12.31, 16.88], [5.34, 8.61, 16.88], [0.0, 10.46, 18.9], [3.49, 6.97, 18.9], [0.0, 6.97, 20.93], [5.34, 12.31, 20.93], [1.64, 8.61, 20.93], [1.64, 12.31, 20.93], [5.34, 8.61, 20.93], [0.05, 10.49, 22.99], [3.59, 6.95, 22.96], [0.29, 7.0, 24.99], [5.16, 12.3, 24.97], [1.9, 8.66, 24.97], [1.43, 12.3, 24.99], [5.62, 8.62, 24.86], [3.91, 7.19, 26.75], [0.01, 17.43, 7.04], [6.97, 13.94, 8.8], [5.33, 19.28, 8.77], [1.64, 15.58, 8.78], [1.64, 19.28, 8.78], [5.33, 15.57, 8.76], [6.97, 17.43, 10.85], [3.49, 13.95, 10.75], [0.0, 13.95, 12.83], [5.34, 19.28, 12.83], [1.64, 15.58, 12.83], [1.64, 19.28, 12.83], [5.34, 15.58, 12.83], [0.0, 17.43, 14.86], [3.49, 13.95, 14.86], [0.0, 13.95, 16.88], [5.34, 19.28, 16.88], [1.64, 15.58, 16.88], [1.64, 19.28, 16.88], [5.34, 15.58, 16.88], [0.0, 17.43, 18.9], [3.49, 13.95, 18.9], [0.0, 13.95, 20.93], [5.34, 19.28, 20.93], [1.64, 15.58, 20.93], [1.64, 19.28, 20.93], [5.34, 15.58, 20.93], [6.9, 17.47, 22.99], [3.43, 13.92, 22.9], [6.78, 13.94, 24.88], [5.3, 19.24, 24.94], [1.44, 15.58, 24.77], [1.59, 19.22, 25.02], [5.17, 15.61, 24.88], [3.21, 14.07, 26.53], [4.53, 12.29, 50.56], [4.31, 14.75, 49.7], [1.81, 18.41, 49.61], [1.98, 16.01, 50.14], [1.08, 12.54, 48.16], [5.87, 18.57, 48.14], [1.09, 15.04, 48.08], [5.79, 15.9, 47.89], [2.29, 15.87, 46.08], [2.32, 18.53, 45.94], [4.59, 15.08, 45.93], [4.53, 12.58, 45.86], [5.68, 16.06, 43.98], [1.14, 15.07, 43.88], [5.77, 18.56, 43.88], [1.16, 12.41, 43.74], [4.65, 12.41, 41.91], [4.63, 15.07, 41.78], [2.28, 18.55, 41.77], [2.2, 16.06, 41.68], [1.03, 12.58, 39.81], [5.79, 18.55, 39.71], [1.12, 15.07, 39.71], [5.81, 15.89, 39.57], [2.33, 15.89, 37.74], [2.3, 18.55, 37.6], [4.61, 15.07, 37.6], [4.52, 12.57, 37.5], [5.68, 16.06, 35.63], [1.14, 15.07, 35.53], [5.77, 18.56, 35.53], [1.16, 12.41, 35.4], [4.64, 12.38, 33.54], [4.63, 15.05, 33.46], [2.31, 18.55, 33.43], [2.21, 16.05, 33.35], [1.06, 12.56, 31.5], [5.87, 18.69, 31.17], [1.1, 15.05, 31.38], [5.83, 15.98, 31.26], [2.25, 15.69, 29.31], [1.88, 18.33, 29.7], [4.4, 14.68, 29.87], [4.47, 12.53, 28.99], [2.2, 5.32, 50.56], [1.99, 7.77, 49.7], [6.46, 11.43, 49.61], [6.63, 9.04, 50.14], [5.73, 5.57, 48.16], [3.54, 11.59, 48.14], [5.74, 8.06, 48.08], [3.47, 8.93, 47.89], [6.94, 8.9, 46.08], [6.97, 11.55, 45.94], [2.26, 8.1, 45.93], [2.21, 5.61, 45.86], [3.36, 9.09, 43.98], [5.79, 8.1, 43.88], [3.44, 11.59, 43.88], [5.81, 5.43, 43.74], [2.33, 5.44, 41.91], [2.3, 8.1, 41.78], [6.93, 11.58, 41.77], [6.85, 9.09, 41.68], [5.68, 5.6, 39.81], [3.46, 11.58, 39.71], [5.77, 8.1, 39.71], [3.49, 8.92, 39.57], [0.0, 8.92, 37.74], [6.95, 11.58, 37.6], [2.28, 8.1, 37.6], [2.2, 5.6, 37.5], [3.36, 9.09, 35.63], [5.79, 8.1, 35.53], [3.44, 11.59, 35.53], [5.81, 5.43, 35.4], [2.32, 5.41, 33.54], [2.25, 8.08, 33.47], [6.93, 11.57, 33.44], [6.8, 9.08, 33.32], [5.69, 5.6, 31.49], [3.49, 11.6, 31.29], [5.67, 8.09, 31.35], [3.37, 8.92, 31.19], [6.75, 8.66, 29.22], [6.64, 11.29, 29.68], [1.9, 7.65, 29.76], [1.97, 5.51, 28.86], [6.85, 19.26, 50.56], [6.64, 0.8, 49.7], [4.14, 4.46, 49.61], [4.31, 2.07, 50.14], [3.41, 19.52, 48.16], [1.22, 4.62, 48.14], [3.42, 1.09, 48.08], [1.15, 1.96, 47.89], [4.62, 1.92, 46.08], [4.64, 4.58, 45.94], [6.91, 1.13, 45.93], [6.86, 19.55, 45.86], [1.03, 2.12, 43.98], [3.46, 1.12, 43.88], [1.12, 4.61, 43.88], [3.49, 19.38, 43.74], [0.0, 19.38, 41.91], [6.95, 1.12, 41.78], [4.61, 4.61, 41.77], [4.52, 2.12, 41.68], [3.36, 19.55, 39.81], [1.14, 4.61, 39.71], [3.44, 1.13, 39.71], [1.16, 1.95, 39.57], [4.65, 1.95, 37.74], [4.63, 4.61, 37.6], [6.93, 1.12, 37.6], [6.85, 19.55, 37.5], [1.03, 2.12, 35.63], [3.46, 1.12, 35.53], [1.12, 4.61, 35.53], [3.49, 19.38, 35.4], [0.0, 19.35, 33.52], [6.93, 1.09, 33.47], [4.61, 4.6, 33.44], [4.51, 2.11, 33.34], [3.4, 19.55, 31.47], [1.16, 4.65, 31.28], [3.41, 1.13, 31.36], [1.13, 1.97, 31.23], [4.54, 1.79, 29.29], [4.2, 4.41, 29.7], [6.69, 0.77, 29.72], [6.74, 19.57, 28.74]], "relaxed_positions_A": [[0.01, 3.49, 7.04], [6.97, 20.92, 8.8], [5.33, 5.34, 8.77], [1.64, 1.63, 8.78], [1.64, 5.34, 8.78], [5.33, 1.63, 8.76], [6.97, 3.49, 10.85], [3.49, 0.0, 10.75], [0.0, 0.0, 12.83], [5.34, 5.34, 12.83], [1.64, 1.64, 12.83], [1.64, 5.34, 12.83], [5.34, 1.64, 12.83], [0.0, 3.49, 14.86], [3.49, 0.0, 14.86], [0.0, 0.0, 16.88], [5.34, 5.34, 16.88], [1.64, 1.64, 16.88], [1.64, 5.34, 16.88], [5.34, 1.64, 16.88], [0.0, 3.49, 18.9], [3.49, 0.0, 18.9], [0.0, 0.0, 20.93], [5.34, 5.34, 20.93], [1.64, 1.64, 20.93], [1.64, 5.34, 20.93], [5.34, 1.64, 20.93], [0.1, 3.46, 23.11], [3.46, 0.02, 22.97], [6.94, 20.88, 25.09], [5.63, 5.36, 25.09], [1.6, 1.59, 25.2], [1.92, 5.37, 25.14], [5.32, 1.61, 25.12], [3.48, 20.75, 26.78], [0.01, 10.46, 7.04], [6.97, 6.97, 8.8], [5.33, 12.31, 8.77], [1.64, 8.6, 8.78], [1.64, 12.31, 8.78], [5.33, 8.6, 8.76], [6.97, 10.46, 10.85], [3.49, 6.97, 10.75], [0.0, 6.97, 12.83], [5.34, 12.31, 12.83], [1.64, 8.61, 12.83], [1.64, 12.31, 12.83], [5.34, 8.61, 12.83], [0.0, 10.46, 14.86], [3.49, 6.97, 14.86], [0.0, 6.97, 16.88], [5.34, 12.31, 16.88], [1.64, 8.61, 16.88], [1.64, 12.31, 16.88], [5.34, 8.61, 16.88], [0.0, 10.46, 18.9], [3.49, 6.97, 18.9], [0.0, 6.97, 20.93], [5.34, 12.31, 20.93], [1.64, 8.61, 20.93], [1.64, 12.31, 20.93], [5.34, 8.61, 20.93], [0.04, 10.49, 22.95], [3.58, 6.95, 22.94], [0.28, 7.0, 25.02], [5.17, 12.3, 25.01], [1.89, 8.67, 25.01], [1.43, 12.3, 24.95], [5.63, 8.63, 24.87], [3.92, 7.19, 26.69], [0.01, 17.43, 7.04], [6.97, 13.94, 8.8], [5.33, 19.28, 8.77], [1.64, 15.58, 8.78], [1.64, 19.28, 8.78], [5.33, 15.57, 8.76], [6.97, 17.43, 10.85], [3.49, 13.95, 10.75], [0.0, 13.95, 12.83], [5.34, 19.28, 12.83], [1.64, 15.58, 12.83], [1.64, 19.28, 12.83], [5.34, 15.58, 12.83], [0.0, 17.43, 14.86], [3.49, 13.95, 14.86], [0.0, 13.95, 16.88], [5.34, 19.28, 16.88], [1.64, 15.58, 16.88], [1.64, 19.28, 16.88], [5.34, 15.58, 16.88], [0.0, 17.43, 18.9], [3.49, 13.95, 18.9], [0.0, 13.95, 20.93], [5.34, 19.28, 20.93], [1.64, 15.58, 20.93], [1.64, 19.28, 20.93], [5.34, 15.58, 20.93], [6.9, 17.48, 22.96], [3.44, 13.92, 22.88], [6.78, 13.95, 24.9], [5.31, 19.24, 24.96], [1.43, 15.6, 24.77], [1.58, 19.22, 25.03], [5.18, 15.62, 24.89], [3.19, 14.07, 26.47], [4.54, 12.27, 50.55], [4.33, 14.72, 49.69], [1.82, 18.39, 49.61], [1.99, 15.99, 50.14], [1.09, 12.52, 48.16], [5.88, 18.54, 48.14], [1.1, 15.02, 48.07], [5.81, 15.88, 47.88], [2.3, 15.85, 46.07], [2.33, 18.5, 45.93], [4.6, 15.06, 45.93], [4.55, 12.56, 45.86], [5.69, 16.04, 43.98], [1.15, 15.05, 43.88], [5.78, 18.54, 43.88], [1.17, 12.38, 43.74], [4.66, 12.39, 41.9], [4.64, 15.05, 41.77], [2.29, 18.53, 41.77], [2.21, 16.04, 41.67], [1.05, 12.56, 39.8], [5.8, 18.53, 39.7], [1.13, 15.05, 39.7], [5.82, 15.87, 39.56], [2.34, 15.87, 37.73], [2.31, 18.53, 37.6], [4.62, 15.05, 37.59], [4.53, 12.55, 37.5], [5.69, 16.04, 35.63], [1.15, 15.05, 35.53], [5.78, 18.54, 35.53], [1.17, 12.38, 35.39], [4.65, 12.37, 33.55], [4.62, 15.04, 33.44], [2.31, 18.54, 33.43], [2.2, 16.05, 33.34], [1.06, 12.56, 31.49], [5.88, 18.72, 31.14], [1.1, 15.04, 31.38], [5.84, 15.99, 31.25], [2.25, 15.68, 29.33], [1.86, 18.31, 29.68], [4.4, 14.67, 29.88], [4.45, 12.53, 28.96], [2.22, 5.29, 50.55], [2.0, 7.75, 49.69], [6.47, 11.41, 49.61], [6.64, 9.02, 50.14], [5.74, 5.55, 48.16], [3.55, 11.57, 48.14], [5.75, 8.04, 48.07], [3.48, 8.91, 47.88], [6.95, 8.87, 46.07], [6.98, 11.53, 45.93], [2.27, 8.08, 45.93], [2.22, 5.59, 45.86], [3.37, 9.07, 43.98], [5.8, 8.07, 43.88], [3.46, 11.56, 43.88], [5.82, 5.41, 43.74], [2.34, 5.41, 41.9], [2.31, 8.07, 41.77], [6.94, 11.56, 41.77], [6.86, 9.07, 41.67], [5.69, 5.58, 39.8], [3.47, 11.56, 39.7], [5.78, 8.08, 39.7], [3.5, 8.9, 39.56], [0.01, 8.9, 37.73], [6.96, 11.56, 37.6], [2.29, 8.07, 37.59], [2.21, 5.58, 37.5], [3.37, 9.07, 35.63], [5.8, 8.07, 35.53], [3.46, 11.56, 35.53], [5.82, 5.41, 35.39], [2.32, 5.39, 33.54], [2.25, 8.07, 33.45], [6.94, 11.56, 33.44], [6.8, 9.08, 33.31], [5.67, 5.59, 31.48], [3.5, 11.63, 31.28], [5.68, 8.08, 31.35], [3.39, 8.93, 31.19], [6.76, 8.65, 29.23], [6.63, 11.28, 29.66], [1.91, 7.62, 29.79], [1.94, 5.5, 28.82], [6.86, 19.24, 50.55], [6.65, 0.78, 49.69], [4.15, 4.44, 49.61], [4.32, 2.05, 50.14], [3.42, 19.49, 48.16], [1.23, 4.6, 48.14], [3.43, 1.07, 48.07], [1.16, 1.94, 47.88], [4.63, 1.9, 46.07], [4.65, 4.56, 45.93], [6.92, 1.11, 45.93], [6.87, 19.53, 45.86], [1.05, 2.1, 43.98], [3.47, 1.1, 43.88], [1.13, 4.59, 43.88], [3.5, 19.36, 43.74], [0.01, 19.36, 41.9], [6.96, 1.1, 41.77], [4.62, 4.59, 41.77], [4.53, 2.09, 41.67], [3.37, 19.53, 39.8], [1.15, 4.59, 39.7], [3.46, 1.11, 39.7], [1.17, 1.93, 39.56], [4.66, 1.93, 37.73], [4.64, 4.59, 37.6], [6.94, 1.1, 37.59], [6.86, 19.53, 37.5], [1.05, 2.1, 35.63], [3.47, 1.1, 35.53], [1.13, 4.59, 35.53], [3.5, 19.36, 35.39], [0.0, 19.33, 33.52], [6.93, 1.08, 33.45], [4.62, 4.59, 33.44], [4.51, 2.11, 33.33], [3.39, 19.54, 31.46], [1.16, 4.67, 31.26], [3.41, 1.11, 31.37], [1.14, 1.98, 31.23], [4.54, 1.77, 29.31], [4.17, 4.39, 29.68], [6.69, 0.74, 29.74], [6.74, 19.57, 28.7]], "largest_force_eV_per_A": 0.031}, "notes_on_the_results": {"warnings": ["In r²SCAN's narrower gaps the two crystals' bands overlap, so charge that passes between them may make the offsets too small."]}, "run_times": ["structure search with the learned potential PET-MAD and D3 (237 atoms): 495 s on 16 vCPUs (AMD EPYC).", "r²SCAN+rVV10 potentials and edges of a bulk crystal in our DFT code, 2 runs (7 to 8 atoms): 5 to 8 s each on 16 vCPUs (AMD EPYC).", "HSE06 band edges of a bulk crystal in our DFT code, 2 runs (7 to 8 atoms): 10 to 21 s each on 16 vCPUs (AMD EPYC, Intel Xeon).", "r²SCAN+rVV10 relaxation of a slab in our DFT code, 3 runs (105 to 237 atoms): 192 to 882 s each on 16 vCPUs (AMD EPYC, Intel Xeon).", "r²SCAN+rVV10 single point of a slab in our DFT code (237 atoms): 404 s on 60 vCPUs (AMD EPYC).", "r²SCAN+rVV10 single point of a slab in our DFT code, 2 runs (105 to 132 atoms): 81 to 538 s each on 16 vCPUs (AMD EPYC, Intel Xeon)."]}